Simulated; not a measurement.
{"material": "Pnma CaZrO₃(100) on Fd-3m La₂Zr₂O₇(110)", "family": "junctions of semiconductors and insulators", "design": {"substrate": "La2Zr2O7", "film": "CaZrO3", "fit": 1}, "method": "One abrupt interface between two stoichiometric slabs in vacuum, at 0 K, with the film strained to the substrate. Indices are on the axes of each space group's standard setting. Each crystal was relaxed beforehand in r²SCAN+rVV10 in VASP. The learned potential PET-MAD ranked its faces and endings, and with D3 chose the arrangement, and but for magnetic metals and some other magnets set the film's thinning and inner displacements and each slab's far face, which DFT holds as they are. r²SCAN+rVV10 in our DFT code (PAW, 480 eV, dipole correction) relaxed up to 6 Å on each side of the interface, and the same atoms of each slab alone, for up to three pairs of endings. The values are those of the pair with the highest work of separation less the cost of its two cuts, which is the potential's less what the bare slabs gain in DFT. Band edges are those of the unstrained bulk crystals in HSE06, plus any spin–orbit shift from r²SCAN in VASP, lined up by the atoms' potentials in each slab's middle, and followed to the interface along any field there.", "check_against_measurements": {"summary": "The valence offsets were compared with published measurements on 103 pairs, whatever face was measured, and the conduction offsets on 40, many of them derived from measured gaps. They were 0.91 and 0.93 eV off (root mean square). Half of the valence offsets were within 0.38 eV, but 19 missed by over 1 eV, and the worst by 3.9 eV. Sorted afterwards, those with a face that is said to be made neutral by a partly filled plane, or with a warning of a field, did no better than predicting no change, and those with a gap of over 6 eV were about 1.2 eV off. The work and the dipole are unchecked. About a fifth of the library was added after this comparison: most of its magnets, ordered alloys and semimetals, every crystal of over 24 atoms, and those with Pr, Nd or a noble gas.", "properties": {"valence offset": {"bar": "missed, with a mean error in a change of 0.92 eV, against a bar of 0.35 and 1.76 for predicting no change", "least_change_taken_as_resolved": "0.95 eV"}, "conduction offset": {"bar": "missed, with a mean error in a change of 0.70 eV, against a bar of 0.35 and 1.42 for predicting no change", "least_change_taken_as_resolved": "0.95 eV"}}}, "known_limit": "Our DFT code often warns that a k-mesh, which is shifted off Γ, lacks the crystal's symmetry. For 107 bulk crystals with that warning, the HSE06 gaps were within 0.1 eV of VASP's. Its effect on the slabs is untested.", "warnings": ["Nothing tests how far the two crystals would react in time, or whether this interface could be grown. Other faces, endings or oxygen contents can give very different values."], "caution": "Some of these results are doubtful; see the notes after them.", "substrate": {"formula": "La2Zr2O7", "space_group": "Fd-3m", "lattice_lengths_A": [10.784, 10.784, 10.784], "face": "(110)", "cells_in_the_ending": 1, "outer_planes_before_relaxing": "O₂, LaZr at 0.3 Å, O₂ at 0.7 Å, La₂Zr₂O₆ at 2.2 Å (the cut goes through a plane of O₄, and leaves it partly filled, with O₂)", "on_the_relaxed_bare_face": "each element's outermost atom lies at a depth of 0.0 Å for O, 0.2 Å for La and 0.3 Å for Zr", "hse06_gap_eV": 5.55, "r2scan_rvv10_gap_without_spin_orbit_coupling_eV": 4.49, "spin_orbit_coupling_included": true, "bare_ionisation_energy_eV": 6.64, "bare_electron_affinity_eV": 1.1}, "film": {"formula": "CaZrO3", "space_group": "Pnma", "lattice_lengths_A": [5.766, 7.999, 5.572], "face": "(100)", "cells_in_the_ending": 1, "outer_planes_before_relaxing": "O₂, CaO at 0.9 Å, Zr₂O at 1.2 Å, Ca at 1.5 Å", "on_the_relaxed_bare_face": "each element's outermost atom lies at a depth of 0.0 Å for O, 0.5 Å for Ca and 0.8 Å for Zr", "note": "The lattice lengths are the unstrained crystal's, and the bare levels the strained film's.", "hse06_gap_eV": 5.63, "r2scan_rvv10_gap_without_spin_orbit_coupling_eV": 4.57, "spin_orbit_coupling_included": true, "bare_ionisation_energy_eV": 7.59, "bare_electron_affinity_eV": 1.96}, "fit": "2 cells of CaZrO₃(100) on 1 of La₂Zr₂O₇(110), with [010] along [1-10], in 82.2 Å² and 250 atoms; the film is strained by −3.2% and −4.7% in the plane and +2.7% along its normal", "values": {"valence_offset_eV": -0.64, "conduction_offset_eV": -0.55, "work_of_separation_J_per_m2": 1.06, "shortest_distance_across_A": 2.15, "interface_dipole_eV": 0.31, "alignment": "staggered (type II), with the lower conduction edge in CaZrO₃ and the higher valence edge in La₂Zr₂O₇"}, "standard_errors": {}, "definitions": {"valence_offset_eV": "The film's valence edge less the substrate's.", "conduction_offset_eV": "The film's conduction edge less the substrate's.", "work_of_separation_J_per_m2": "The energy to part the interface into two relaxed slabs, with the film still strained.", "shortest_distance_across_A": "The shortest distance between an atom of the substrate and one of the film.", "interface_dipole_eV": "How far joining raises the film's levels against the substrate's, from where a common vacuum level puts them."}, "search": ["the learned potential PET-MAD, with D3's dispersion, relaxed 32 placings, and has a work of separation of 1.12 J/m² for this one", "La₂Zr₂O₇ ends, before relaxing and in one cell of its face, in O₂, LaZr at 0.3 Å, O₂ at 0.7 Å, La₂Zr₂O₆ at 2.2 Å (the cut goes through a plane of O₄, and leaves it partly filled, with O₂)", "CaZrO₃ ends, before relaxing and in one cell of its face, in O₂, CaO at 0.9 Å, Zr₂O at 1.2 Å, Ca at 1.5 Å"], "other_endings": [], "bonding": "shortest distance across 2.15 Å (Zr–O, the film's atom first); contacts within 1.17 times their covalent radii and 0.7 Å of both atoms' shortest: Zr–O 2.4 per nm² at 2.15–2.16 Å, O–La 6.1 per nm² at 2.37–2.94 Å, Ca–O 3.6 per nm² at 2.40–2.58 Å", "structure": {"cell_A": [[7.625, 0.0, 0.0], [0.0, 10.784, 0.0], [0.0, 0.0, 53.76]], "symbols": "O O La Zr O O La La Zr Zr O O O O O O O O O O La La Zr Zr O O O O La La Zr Zr O O O O O O O O O O La La Zr Zr O O O O La La Zr Zr O O O O O O O O O O La La Zr Zr O O O O La La Zr Zr O O O O O O O O O O La La Zr Zr O O O O La La Zr Zr O O O O O O O O La Zr O O O O Ca O Zr Zr O Ca O O O O Ca O Zr Zr O Ca O O O O Ca O Zr Zr O Ca O O O O Ca O Zr Zr O Ca O O O O Ca O Zr Zr O Ca O O O O Ca O Zr Zr O Ca O O O O Ca O Zr Zr O Ca O O O O Ca O Zr Zr O Ca O O O O Ca O Zr Zr O Ca O O O O Ca O Zr Zr O Ca O O O O Ca O Zr Zr O Ca O O O O Ca O Zr Zr O Ca O O O O Ca O Zr Zr O Ca O O O O Ca O Zr Zr O Ca O O", "substrate_atoms": 110, "positions_from_the_learned_potential_A": [[5.93, 8.13, 6.83], [1.7, 8.14, 6.82], [3.81, 9.62, 7.05], [7.62, 9.26, 7.15], [1.49, 0.01, 7.38], [6.13, 0.01, 7.37], [1.93, 6.74, 8.83], [5.7, 6.74, 8.82], [1.81, 1.2, 8.99], [5.82, 1.2, 8.99], [3.81, 8.34, 8.86], [0.0, 5.55, 8.97], [0.0, 2.13, 8.92], [3.81, 0.68, 8.7], [0.0, 8.57, 8.98], [3.81, 5.23, 8.91], [1.6, 10.75, 10.51], [2.25, 2.71, 10.37], [5.37, 2.71, 10.36], [6.03, 10.75, 10.52], [7.62, 4.05, 10.67], [3.81, 9.31, 10.9], [7.62, 9.36, 10.89], [3.81, 4.12, 10.67], [6.03, 8.11, 11.15], [5.38, 5.39, 11.18], [2.24, 5.39, 11.18], [1.6, 8.11, 11.16], [5.72, 1.35, 12.71], [1.91, 1.35, 12.71], [5.72, 6.74, 12.71], [1.91, 6.74, 12.71], [0.0, 2.7, 12.71], [3.81, 0.0, 12.71], [3.81, 7.63, 12.71], [0.0, 5.85, 12.71], [3.81, 3.16, 12.71], [0.0, 10.32, 12.71], [5.39, 5.39, 14.29], [6.05, 8.09, 14.29], [1.58, 8.09, 14.29], [2.23, 5.39, 14.29], [3.81, 9.44, 14.62], [0.0, 4.04, 14.62], [3.81, 4.04, 14.62], [0.0, 9.44, 14.62], [2.23, 2.7, 14.95], [1.58, 0.0, 14.95], [6.05, 0.0, 14.95], [5.39, 2.7, 14.95], [1.91, 6.74, 16.53], [5.72, 6.74, 16.53], [1.91, 1.35, 16.53], [5.72, 1.35, 16.53], [3.81, 8.09, 16.53], [0.0, 5.39, 16.53], [0.0, 2.23, 16.53], [3.81, 0.46, 16.53], [0.0, 8.55, 16.53], [3.81, 4.93, 16.53], [1.58, 0.0, 18.11], [2.23, 2.7, 18.11], [5.39, 2.7, 18.11], [6.05, 0.0, 18.11], [0.0, 4.04, 18.43], [3.81, 9.44, 18.43], [0.0, 9.44, 18.43], [3.81, 4.04, 18.43], [6.05, 8.09, 18.76], [5.39, 5.39, 18.76], [2.23, 5.39, 18.76], [1.58, 8.09, 18.76], [5.72, 1.35, 20.34], [1.91, 1.35, 20.34], [5.72, 6.74, 20.34], [1.91, 6.74, 20.34], [0.0, 2.7, 20.34], [3.81, 0.0, 20.34], [3.81, 7.63, 20.34], [0.0, 5.85, 20.34], [3.81, 3.16, 20.34], [0.0, 10.32, 20.34], [5.35, 5.43, 21.91], [6.06, 8.17, 21.82], [1.58, 8.31, 21.61], [2.25, 5.51, 22.01], [3.84, 9.15, 22.18], [7.59, 4.18, 22.33], [3.8, 4.14, 22.31], [7.61, 9.39, 22.19], [2.14, 2.8, 22.6], [1.59, 0.03, 22.67], [5.93, 0.08, 22.33], [5.39, 2.75, 22.51], [2.06, 6.42, 24.67], [5.63, 6.28, 24.85], [1.76, 1.4, 24.05], [5.77, 1.3, 23.89], [3.86, 8.0, 24.3], [0.01, 5.43, 24.29], [7.52, 2.27, 24.17], [3.79, 1.13, 24.55], [0.4, 8.35, 24.04], [3.86, 4.89, 24.26], [1.12, 0.25, 25.65], [6.07, 10.26, 24.81], [3.96, 9.86, 25.86], [0.06, 9.31, 25.68], [6.46, 7.97, 26.65], [1.62, 8.16, 26.59], [2.11, 7.02, 46.93], [6.1, 7.03, 46.94], [4.1, 6.05, 46.47], [0.29, 4.1, 46.63], [6.06, 3.4, 46.17], [2.15, 3.41, 46.17], [4.1, 9.14, 46.76], [0.29, 6.19, 45.84], [2.65, 5.11, 44.86], [5.56, 5.11, 44.86], [1.85, 7.95, 44.34], [6.36, 7.94, 44.34], [4.1, 3.67, 43.49], [0.29, 5.61, 43.49], [6.0, 6.22, 43.19], [2.21, 6.22, 43.19], [4.1, 6.91, 42.89], [0.29, 8.84, 42.79], [2.66, 4.6, 41.96], [5.55, 4.6, 41.96], [1.75, 7.28, 41.4], [6.46, 7.28, 41.39], [4.1, 6.16, 40.59], [0.29, 4.2, 40.51], [6.01, 3.55, 40.21], [2.2, 3.55, 40.21], [4.11, 8.29, 39.92], [0.3, 6.33, 39.84], [2.65, 5.21, 39.03], [5.56, 5.21, 39.03], [1.74, 7.9, 38.43], [6.46, 7.9, 38.44], [4.11, 3.64, 37.63], [0.29, 5.59, 37.55], [6.01, 6.24, 37.25], [2.2, 6.24, 37.26], [4.1, 6.89, 36.96], [0.29, 8.85, 36.88], [2.65, 4.58, 36.07], [5.56, 4.59, 36.07], [1.75, 7.28, 35.48], [6.46, 7.28, 35.48], [4.1, 6.16, 34.67], [0.29, 4.2, 34.59], [6.01, 3.55, 34.29], [2.2, 3.55, 34.29], [4.11, 8.29, 34.0], [0.3, 6.33, 33.92], [2.65, 5.21, 33.11], [5.56, 5.21, 33.11], [1.74, 7.87, 32.52], [6.46, 7.88, 32.5], [4.11, 3.68, 31.73], [0.29, 5.52, 31.62], [6.04, 6.26, 31.32], [2.17, 6.26, 31.32], [4.1, 6.81, 30.97], [0.3, 8.88, 30.98], [2.57, 4.56, 30.06], [5.68, 4.56, 30.05], [1.69, 7.26, 29.58], [6.49, 7.28, 29.58], [4.08, 6.2, 28.62], [0.3, 3.36, 27.77], [5.96, 3.63, 28.29], [2.27, 3.65, 28.29], [4.08, 8.3, 27.97], [0.27, 6.44, 27.82], [2.32, 5.35, 27.27], [5.8, 5.31, 27.23], [2.11, 1.63, 46.93], [6.1, 1.63, 46.94], [4.1, 0.66, 46.47], [0.29, 9.49, 46.63], [6.06, 8.8, 46.17], [2.15, 8.8, 46.17], [4.1, 3.74, 46.76], [0.29, 0.8, 45.84], [2.65, 10.5, 44.86], [5.56, 10.5, 44.86], [1.85, 2.55, 44.34], [6.36, 2.55, 44.34], [4.1, 9.06, 43.49], [0.29, 0.22, 43.49], [6.0, 0.82, 43.19], [2.21, 0.82, 43.19], [4.1, 1.51, 42.89], [0.29, 3.45, 42.79], [2.66, 9.99, 41.96], [5.55, 9.99, 41.96], [1.75, 1.89, 41.4], [6.46, 1.89, 41.39], [4.1, 0.77, 40.59], [0.29, 9.59, 40.51], [6.01, 8.94, 40.21], [2.2, 8.94, 40.21], [4.11, 2.9, 39.92], [0.3, 0.94, 39.84], [2.65, 10.6, 39.03], [5.56, 10.6, 39.03], [1.74, 2.51, 38.43], [6.46, 2.51, 38.44], [4.11, 9.03, 37.63], [0.29, 0.2, 37.55], [6.01, 0.85, 37.25], [2.2, 0.85, 37.26], [4.1, 1.5, 36.96], [0.29, 3.46, 36.88], [2.65, 9.98, 36.07], [5.56, 9.98, 36.07], [1.75, 1.89, 35.48], [6.46, 1.89, 35.48], [4.1, 0.77, 34.67], [0.29, 9.59, 34.59], [6.01, 8.94, 34.29], [2.2, 8.94, 34.29], [4.11, 2.9, 34.0], [0.3, 0.94, 33.92], [2.65, 10.6, 33.11], [5.56, 10.6, 33.11], [1.73, 2.52, 32.52], [6.47, 2.53, 32.51], [4.1, 8.99, 31.76], [0.29, 0.24, 31.64], [6.01, 0.87, 31.36], [2.2, 0.86, 31.34], [4.11, 1.55, 31.1], [0.3, 3.39, 30.95], [2.58, 9.88, 30.34], [5.52, 9.96, 30.26], [1.79, 1.94, 29.58], [6.41, 1.91, 29.55], [4.21, 0.91, 28.86], [0.27, 9.58, 28.64], [5.94, 8.99, 28.48], [2.21, 8.99, 28.49], [4.11, 2.93, 27.84], [0.38, 0.95, 27.98], [2.69, 10.73, 27.65], [5.69, 10.7, 27.43]], "relaxed_positions_A": [[5.93, 8.13, 6.83], [1.7, 8.14, 6.82], [3.81, 9.62, 7.05], [7.62, 9.26, 7.15], [1.49, 0.01, 7.38], [6.13, 0.01, 7.37], [1.93, 6.74, 8.83], [5.7, 6.74, 8.82], [1.81, 1.2, 8.99], [5.82, 1.2, 8.99], [3.81, 8.34, 8.86], [0.0, 5.55, 8.97], [0.0, 2.13, 8.92], [3.81, 0.68, 8.7], [0.0, 8.57, 8.98], [3.81, 5.23, 8.91], [1.6, 10.75, 10.51], [2.25, 2.71, 10.37], [5.37, 2.71, 10.36], [6.03, 10.75, 10.52], [7.62, 4.05, 10.67], [3.81, 9.31, 10.9], [7.62, 9.36, 10.89], [3.81, 4.12, 10.67], [6.03, 8.11, 11.15], [5.38, 5.39, 11.18], [2.24, 5.39, 11.18], [1.6, 8.11, 11.16], [5.72, 1.35, 12.71], [1.91, 1.35, 12.71], [5.72, 6.74, 12.71], [1.91, 6.74, 12.71], [0.0, 2.7, 12.71], [3.81, 0.0, 12.71], [3.81, 7.63, 12.71], [0.0, 5.85, 12.71], [3.81, 3.16, 12.71], [0.0, 10.32, 12.71], [5.39, 5.39, 14.29], [6.05, 8.09, 14.29], [1.58, 8.09, 14.29], [2.23, 5.39, 14.29], [3.81, 9.44, 14.62], [0.0, 4.04, 14.62], [3.81, 4.04, 14.62], [0.0, 9.44, 14.62], [2.23, 2.7, 14.95], [1.58, 0.0, 14.95], [6.05, 0.0, 14.95], [5.39, 2.7, 14.95], [1.91, 6.74, 16.53], [5.72, 6.74, 16.53], [1.91, 1.35, 16.53], [5.72, 1.35, 16.53], [3.81, 8.09, 16.53], [0.0, 5.39, 16.53], [0.0, 2.23, 16.53], [3.81, 0.46, 16.53], [0.0, 8.55, 16.53], [3.81, 4.93, 16.53], [1.58, 0.0, 18.11], [2.23, 2.7, 18.11], [5.39, 2.7, 18.11], [6.05, 0.0, 18.11], [0.0, 4.04, 18.43], [3.81, 9.44, 18.43], [0.0, 9.44, 18.43], [3.81, 4.04, 18.43], [6.05, 8.09, 18.76], [5.39, 5.39, 18.76], [2.23, 5.39, 18.76], [1.58, 8.09, 18.76], [5.72, 1.35, 20.34], [1.91, 1.35, 20.34], [5.72, 6.74, 20.34], [1.91, 6.74, 20.34], [0.0, 2.7, 20.34], [3.81, 0.0, 20.34], [3.81, 7.63, 20.34], [0.0, 5.85, 20.34], [3.81, 3.16, 20.34], [0.0, 10.32, 20.34], [5.36, 5.43, 21.93], [6.06, 8.17, 21.83], [1.58, 8.28, 21.65], [2.25, 5.51, 22.02], [3.84, 9.16, 22.17], [7.58, 4.17, 22.32], [3.8, 4.13, 22.3], [7.62, 9.39, 22.18], [2.13, 2.8, 22.59], [1.6, 0.02, 22.66], [5.94, 0.07, 22.35], [5.39, 2.75, 22.52], [2.04, 6.44, 24.61], [5.63, 6.3, 24.81], [1.76, 1.4, 24.04], [5.76, 1.3, 23.9], [3.85, 8.02, 24.3], [0.0, 5.42, 24.31], [7.52, 2.25, 24.17], [3.78, 1.1, 24.54], [0.34, 8.35, 24.05], [3.85, 4.9, 24.26], [1.15, 0.25, 25.65], [6.05, 10.29, 24.86], [3.93, 9.86, 25.88], [0.05, 9.32, 25.69], [6.44, 7.99, 26.66], [1.62, 8.17, 26.6], [2.1, 7.01, 46.97], [6.09, 7.01, 46.98], [4.1, 6.04, 46.51], [0.29, 4.08, 46.67], [6.05, 3.39, 46.21], [2.15, 3.39, 46.21], [4.1, 9.12, 46.8], [0.28, 6.18, 45.88], [2.65, 5.09, 44.9], [5.55, 5.09, 44.9], [1.85, 7.93, 44.38], [6.35, 7.93, 44.38], [4.1, 3.66, 43.53], [0.29, 5.6, 43.53], [6.0, 6.2, 43.22], [2.21, 6.2, 43.23], [4.1, 6.89, 42.93], [0.29, 8.83, 42.83], [2.66, 4.59, 42.0], [5.54, 4.59, 42.0], [1.74, 7.27, 41.43], [6.46, 7.27, 41.43], [4.1, 6.14, 40.63], [0.29, 4.19, 40.55], [6.01, 3.53, 40.25], [2.19, 3.54, 40.25], [4.1, 8.28, 39.96], [0.29, 6.32, 39.87], [2.64, 5.19, 39.07], [5.56, 5.19, 39.07], [1.74, 7.89, 38.47], [6.46, 7.89, 38.47], [4.1, 3.62, 37.67], [0.29, 5.58, 37.59], [6.01, 6.23, 37.29], [2.19, 6.23, 37.29], [4.1, 6.88, 37.0], [0.28, 8.84, 36.92], [2.64, 4.57, 36.11], [5.56, 4.57, 36.11], [1.74, 7.27, 35.51], [6.46, 7.27, 35.51], [4.1, 6.14, 34.71], [0.29, 4.19, 34.63], [6.01, 3.53, 34.33], [2.19, 3.54, 34.33], [4.1, 8.28, 34.04], [0.29, 6.32, 33.95], [2.64, 5.19, 33.15], [5.56, 5.19, 33.15], [1.73, 7.86, 32.56], [6.47, 7.87, 32.55], [4.1, 3.68, 31.76], [0.29, 5.51, 31.65], [6.04, 6.25, 31.34], [2.16, 6.25, 31.35], [4.1, 6.8, 31.03], [0.3, 8.87, 31.01], [2.56, 4.55, 30.1], [5.67, 4.55, 30.09], [1.68, 7.25, 29.61], [6.49, 7.27, 29.61], [4.08, 6.19, 28.65], [0.3, 3.37, 27.82], [5.96, 3.63, 28.32], [2.27, 3.65, 28.32], [4.07, 8.3, 28.02], [0.26, 6.44, 27.81], [2.32, 5.35, 27.32], [5.79, 5.31, 27.27], [2.1, 1.62, 46.97], [6.09, 1.62, 46.98], [4.1, 0.65, 46.51], [0.29, 9.48, 46.67], [6.05, 8.78, 46.21], [2.15, 8.78, 46.21], [4.1, 3.73, 46.8], [0.28, 0.79, 45.88], [2.65, 10.49, 44.9], [5.55, 10.49, 44.9], [1.85, 2.54, 44.38], [6.35, 2.54, 44.38], [4.1, 9.05, 43.53], [0.29, 0.21, 43.53], [6.0, 0.81, 43.22], [2.21, 0.81, 43.23], [4.1, 1.5, 42.93], [0.29, 3.44, 42.83], [2.66, 9.98, 42.0], [5.54, 9.98, 42.0], [1.74, 1.88, 41.43], [6.46, 1.87, 41.43], [4.1, 0.75, 40.63], [0.29, 9.58, 40.55], [6.01, 8.93, 40.25], [2.19, 8.93, 40.25], [4.1, 2.88, 39.96], [0.29, 0.93, 39.87], [2.64, 10.59, 39.07], [5.56, 10.59, 39.07], [1.74, 2.5, 38.47], [6.46, 2.5, 38.47], [4.1, 9.02, 37.67], [0.29, 0.19, 37.59], [6.01, 0.84, 37.29], [2.19, 0.84, 37.29], [4.1, 1.49, 37.0], [0.28, 3.45, 36.92], [2.64, 9.96, 36.11], [5.56, 9.96, 36.11], [1.74, 1.88, 35.51], [6.46, 1.87, 35.51], [4.1, 0.75, 34.71], [0.29, 9.58, 34.63], [6.01, 8.93, 34.33], [2.19, 8.93, 34.33], [4.1, 2.88, 34.04], [0.29, 0.93, 33.95], [2.64, 10.59, 33.15], [5.56, 10.59, 33.15], [1.72, 2.51, 32.57], [6.47, 2.52, 32.55], [4.09, 8.98, 31.8], [0.28, 0.22, 31.68], [6.01, 0.86, 31.39], [2.2, 0.85, 31.37], [4.1, 1.54, 31.15], [0.3, 3.37, 30.98], [2.57, 9.87, 30.37], [5.52, 9.94, 30.3], [1.8, 1.94, 29.63], [6.41, 1.91, 29.6], [4.2, 0.91, 28.91], [0.26, 9.58, 28.69], [5.94, 8.99, 28.5], [2.2, 8.98, 28.51], [4.11, 2.92, 27.88], [0.38, 0.95, 28.02], [2.67, 10.73, 27.7], [5.69, 10.71, 27.48]], "largest_force_eV_per_A": 0.057}, "notes_on_the_results": {"warnings": ["La₂Zr₂O₇'s bare levels, and so the dipole, are those of its partly filled plane, and may be far from a real surface's. So may the line-up, where the crystals hardly bond.", "In the slab of CaZrO₃, the elements' potentials have shifted from the bulk's by amounts that differ by 0.46 eV, and their mean places its edges.", "The joined cell has rearranged, moving an atom of O in CaZrO₃ by 1.2 Å, and another search could end elsewhere.", "Alone, the slab of CaZrO₃ has rearranged, moving an atom of O by 1.2 Å. Its bare levels are that slab's, and the work is measured against it."]}, "run_times": ["structure search with the learned potential PET-MAD and D3 (250 atoms): 829 s on 16 vCPUs (AMD EPYC).", "r²SCAN+rVV10 potentials and edges of a bulk crystal in our DFT code, 2 runs (20 to 22 atoms): 6 to 9 s each on 16 vCPUs (AMD EPYC).", "HSE06 band edges of a bulk crystal in our DFT code, 2 runs (20 to 22 atoms): 13 to 22 s each on 60 vCPUs (AMD EPYC).", "r²SCAN+rVV10 relaxation of a slab in our DFT code, 3 runs (110 to 250 atoms): 72 to 686 s each on 16 vCPUs (AMD EPYC, Intel Xeon).", "r²SCAN+rVV10 single point of a slab in our DFT code, 3 runs (110 to 250 atoms): 60 to 328 s each on 16 vCPUs (AMD EPYC)."]}